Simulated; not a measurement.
{"formula": "Zr2(PO4)2(SeO4)", "space_group": "Cc", "property": "effective masses", "method": {"name": "r²SCAN without spin–orbit coupling or phonons, as the bare bands' conductivity masses, averaged over each edge's carriers at 300 K", "program": "The DFT code and BoltzTraP2 26.3.1", "known_error": "We have no test on bands as narrow as its holes', whose masses depend strongly on the functional, and whose real carriers often hop as small polarons, while in our tests the electrons' masses of 12 semiconductors were 8% off HSE06's."}, "notes": ["A carrier's mass is the harmonic mean over directions.", "The distance to the next band is the least at one k-point, among the states within 0.1 eV of the edge.", "Values are capped at 50 mₑ. A heavier mass is only rough, and the interpolation's noise can make it far too light.", "Coordinates of k are in the reciprocal axes of the conventional cell.", "The remaining notes are on the crystal's structure and ground state.", "The gap in r²SCAN is typically 20 to 30% too narrow, by our tests."], "values": {"electron_mass_mₑ": 1.8, "electron_masses_by_direction_mₑ": {"normal to the bc plane": 0.77, "along c": 5.4, "along b": 5.8}, "electron_density_of_states_mass_mₑ": 2.2, "effective_density_of_conduction_states_at_300_K_per_cm3": 8.3e+19, "conduction_bottom_at": "zone-boundary point k = (1, 0, 0)", "distance_to_the_next_conduction_band_eV": 0.2, "hole_mass_mₑ": 6.3, "hole_masses_by_direction_mₑ": {"along c": 2.5, "along b": 18, "normal to the bc plane": "over 50"}, "hole_density_of_states_mass_mₑ": 6.9, "effective_density_of_valence_states_at_300_K_per_cm3": 4.5e+20, "valence_top_at": "zone-boundary point k = (1, 0, 0)", "distance_to_the_next_valence_band_eV": 0.07}, "structure": {"cell": {"a": 15.538, "b": 9.019, "c": 9.275, "beta": 124.07}, "sites": [["Zr", "4a", 0, 0.2306, 0], ["Zr", "4a", 0.2155, 0.2543, 0.6441], ["P", "4a", 0.1124, 0.0274, 0.8272], ["P", "4a", 0.2472, 0.3933, 0.3257], ["Se", "4a", 0.4588, 0.0964, 0.8075], ["O", "4a", 0.0332, 0.068, 0.1702], ["O", "4a", 0.0485, 0.1234, 0.8715], ["O", "4a", 0.0617, 0.3231, 0.4692], ["O", "4a", 0.1473, 0.3209, 0.1747], ["O", "4a", 0.1702, 0.1279, 0.7764], ["O", "4a", 0.1859, 0.072, 0.4809], ["O", "4a", 0.2422, 0.4389, 0.7904], ["O", "4a", 0.2549, 0.368, 0.4967], ["O", "4a", 0.3447, 0.3296, 0.3446], ["O", "4a", 0.3646, 0.1668, 0.8156], ["O", "4a", 0.463, 0.0821, 0.3317], ["O", "4a", 0.4433, 0.127, 0.6218]], "relaxed_in": "r²SCAN", "starting_structure": "a guess, made by putting other elements into another crystal's structure, and relaxing or resizing it with learned potentials"}, "ground_state": {"method": "r²SCAN", "program": "dft", "energy_above_hull_meV_per_atom": 0, "magnetic_order": "none"}, "notes_on_the_results": {"notes": ["Holes, whose edge lies at the zone-boundary point k = (1, 0, 0): 2.47 mₑ along c, 18.0 along b and 78 normal to the bc plane, with a harmonic mean of 6.35. Their density-of-states mass, with all bands and valleys, is 6.86 mₑ. At the edge's own wavevector, the next band lies 0.27 eV lower. Among the states within 0.1 eV of the edge, that vertical distance falls to about 0.07 eV."]}, "run_times": {"this_property": ["r²SCAN single point with band energies, 5 runs (34 atoms, 16 k-points): from 26 s (bands at 39 k-points) to 2.9 min (bands at 320 k-points) on 16 vCPUs (AMD EPYC), summing to 10 min.", "BoltzTraP2, band interpolation and Boltzmann transport (34 atoms, 10 bands, 540 irreducible k-points): 8 s on 4 vCPUs (AMD EPYC).", "Together these used 2.8 vCPU-hours."]}}